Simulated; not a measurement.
{"material": "Im-3m Na(110) on Ia-3 Dy₂O₃(110)", "family": "metals on semiconductors and insulators", "design": {"substrate": "Dy2O3", "film": "Na", "fit": 1}, "method": "One abrupt interface between two stoichiometric slabs in vacuum, at 0 K, with the film strained to the substrate. Indices are on the axes of each space group's standard setting. Each crystal was relaxed beforehand in r²SCAN+rVV10 in VASP. The learned potential PET-MAD ranked its faces and endings, and with D3 chose the arrangement, and but for magnetic metals and some other magnets set the film's thinning and inner displacements and each slab's far face, which DFT holds as they are. r²SCAN+rVV10 in our DFT code (PAW, 480 eV, dipole correction) relaxed up to 6 Å on each side of the interface, and the same atoms of each slab alone, for up to three pairs of endings. The values are those of the pair with the highest work of separation less the cost of its two cuts, which is the potential's less what the bare slabs gain in DFT. Band edges are those of the unstrained bulk crystals in HSE06, plus any spin–orbit shift from r²SCAN in VASP, lined up by the atoms' potentials in each slab's middle, and followed to the interface along any field there.", "check_against_measurements": {"summary": "The barriers were compared with published measurements on 249 pairs, whatever face was measured and with a pair's two barriers related by its measured gap, and were 0.45 eV off for electrons and 0.53 for holes (root mean square), with the largest misses on wide gaps. Their differences between two substrates under one metal beat predicting none, though for electrons only narrowly without the gaps of over 5 eV, but those between two metals on one substrate didn't: they were 0.44 eV off against 0.38, though 70% of those measured at 0.2 eV or more had the right sign. The works were compared with those of 62 pairs, mostly from liquid drops on ceramics or glass and then raised by 28% (the median by which the solid metals' calculated surface energies exceed their liquids' measured surface tensions), and were 0.76 J/m² too high on average, most of all on nitrides, SiC and diamond, and their differences were worse than predicting none (1.04 against 0.54 J/m²). The dipole is unchecked. Where two metals' barriers were calculated to differ by 0.65 eV or more, the measured difference was typically a third of that, so a ranking of metals is the calculation's, and may not hold in real contacts. The 25 electron barriers that were calculated at 0.6 eV or less, with 1.5 eV or more for holes, were 0.5 eV too low on average. About a fifth of the library was added after this comparison: most of its magnets, ordered alloys and semimetals, every crystal of over 24 atoms, and those with Pr, Nd or a noble gas. Eleven electron barriers with those metals, seven of them Cr's, were then 0.77 eV off, or 0.43 without Cr on BN, which was 2.2 eV too low. Three more were stopped unfinished.", "properties": {"electron barrier": {"bar": "missed, with an error in a change of substrate of 0.63 eV, against a bar of 0.40 and 1.31 for predicting no change", "least_change_taken_as_resolved": "0.65 eV"}, "hole barrier": {"bar": "missed, with an error in a change of substrate of 0.80 eV, against a bar of 0.40 and 1.71 for predicting no change", "least_change_taken_as_resolved": "0.8 eV"}}, "failed": {"a barrier's change between two metals on one substrate": "an error of 0.44 eV, against a bar of 0.40 and 0.38 for predicting no change", "work of separation": "an error in a change of 1.04 J/m², against a bar of 0.45 and 0.54 for predicting no change"}}, "known_limit": "Against measurements of liquid metals on crystals with a gap, this method's works of separation did worse than predicting no change. They are those of ideal, clean faces, and can be many times the measured ones, above all on diamond, SiC and nitrides. Where our DFT code holds a lanthanide's 4f shell in the core, it uses pslibrary's PAW files with an added f projector. That projector was set by agreement with VASP, so a repeat in VASP isn't wholly independent.", "warnings": ["The 4f electrons of Dy are held in the core, as for a trivalent atom, by pslibrary's PAW files with an added f projector that was set by agreement with VASP.", "Only those faces of Dy₂O₃ that have small cells were tried, so it may have one of lower energy.", "Nothing tests how far the two crystals would react in time, or whether this interface could be grown. Other faces, endings or oxygen contents can give very different values."], "caution": "Some of these results are doubtful; see the notes after them.", "substrate": {"formula": "Dy2O3", "space_group": "Ia-3", "lattice_lengths_A": [10.57, 10.57, 10.57], "face": "(110)", "cells_in_the_ending": 1, "outer_planes_before_relaxing": "DyO₃, Dy₃O₂ at 0.4 Å, O at 0.6 Å, Dy₃O₃ at 2.1 Å", "on_the_relaxed_bare_face": "each element's outermost atom lies at a depth of 0.0 Å for O and 0.2 Å for Dy", "hse06_gap_eV": 5.49, "r2scan_rvv10_gap_without_spin_orbit_coupling_eV": 4.43, "spin_orbit_coupling_included": true, "bare_ionisation_energy_eV": 6.06, "bare_electron_affinity_eV": 0.57}, "film": {"formula": "Na", "space_group": "Im-3m", "lattice_lengths_A": [4.183, 4.183, 4.183], "face": "(110)", "cells_in_the_ending": 1, "outer_planes_before_relaxing": "Na, Na at 3.0 Å", "note": "The lattice lengths are the unstrained crystal's, and the bare levels the strained film's.", "bare_work_function_eV": 2.86}, "fit": "12 cells of Na(110) on 2 of Dy₂O₃(110), with [1-12] along [001], in 158.0 Å² and 248 atoms; the film is strained by +3.1% and +3.1% in the plane and −2.3% along its normal", "values": {"electron_barrier_eV": 1.16, "hole_barrier_eV": 4.33, "work_of_separation_J_per_m2": 0.74, "shortest_distance_across_A": 2.19, "interface_dipole_eV": 1.12}, "standard_errors": {"electron_barrier_eV": 0.02, "hole_barrier_eV": 0.02, "interface_dipole_eV": 0.09, "shortest_distance_across_A": 0.01}, "definitions": {"electron_barrier_eV": "The substrate's conduction edge less the Fermi level.", "hole_barrier_eV": "The Fermi level less the substrate's valence edge.", "work_of_separation_J_per_m2": "The energy to part the interface into two relaxed slabs, with the film still strained.", "shortest_distance_across_A": "The shortest distance between an atom of the substrate and one of the film.", "interface_dipole_eV": "How far joining raises the film's levels against the substrate's, from where a common vacuum level puts them.", "standard_errors": "Rough allowances for tied endings, a field in a slab, charge in r²SCAN's bands or a semimetal's gap on the k-mesh. They aren't statistical, and leave out the method's own error."}, "search": ["the learned potential PET-MAD, with D3's dispersion, relaxed 32 placings of 2 pairs of endings, and has a work of separation of 0.80 J/m² for this one", "Dy₂O₃ ends, before relaxing and in one cell of its face, in DyO₃, Dy₃O₂ at 0.4 Å, O at 0.6 Å, Dy₃O₃ at 2.1 Å", "the potential has no spin, and was given Y in place of Dy"], "other_endings": ["in the same DFT with Dy₂O₃ ending in Dy₃O₃, DyO₃ at 0.4 Å, DyO₃ at 1.9 Å, Dy₃O₂ at 2.2 Å, which ranks 0.01 J/m² behind: electron barrier 1.19 eV, hole barrier 4.30 eV, dipole +1.30 eV and work of separation 0.74 J/m², with a bare ionisation energy of 5.86 eV for Dy₂O₃ and Na–O nearest across (its joined cell's furthest atom, of Na, moved 1.91 Å; less sure, for a rearranged joined cell and a slab that may have changed form)", "another pair of endings ties with the first, in this ranking or in the potential's alone, so its values could have come first"], "bonding": "shortest distance across 2.19 Å (Na–O, the film's atom first); contacts within 1.17 times their covalent radii and 0.7 Å of both atoms' shortest: Na–O 7.6 per nm² at 2.19–2.49 Å, Na–Dy 2.5 per nm² at 3.42–4.17 Å", "structure": {"cell_A": [[6.102, 8.63, 0.0], [-12.205, 8.63, 0.0], [0.0, 0.0, 40.96]], "symbols": "Dy O O O Dy Dy O O O Dy O Dy O O Dy Dy O O Dy O Dy O O O Dy Dy O O O Dy O Dy O O Dy Dy O O Dy O Dy O O O Dy Dy O O O Dy O Dy O O Dy Dy O O Dy O Dy O O O Dy Dy O O O Dy O Dy O O Dy Dy O O Dy O Dy O O O Dy Dy O O O Dy O Dy O O Dy Dy O O Dy O Dy O O O Dy Dy O O O Dy O Dy O O Dy Dy O O Dy O Dy O O O Dy Dy O O O Dy O Dy O O Dy Dy O O Dy O Dy O O O Dy Dy O O O Dy O Dy O O Dy Dy O O Dy O Dy O O O Dy Dy O O O Dy O Dy O O Dy Dy O O Dy O Dy O O O Dy Dy O O O Dy O Dy O O Dy Dy O O Dy O Na Na Na Na Na Na Na Na Na Na Na Na Na Na Na Na Na Na Na Na Na Na Na Na Na Na Na Na Na Na Na Na Na Na Na Na Na Na Na Na Na Na Na Na Na Na Na Na", "substrate_atoms": 200, "positions_from_the_learned_potential_A": [[1.73, 5.12, 6.65], [5.41, 7.99, 6.62], [-7.06, 9.45, 6.6], [-8.28, 13.76, 6.69], [-7.83, 11.55, 6.85], [-1.75, 7.25, 6.87], [-5.72, 11.9, 7.0], [2.04, 3.06, 6.94], [-0.43, 5.51, 6.81], [-4.91, 9.81, 7.03], [-0.76, 8.54, 8.23], [4.39, 6.59, 8.23], [2.03, 6.39, 8.36], [-0.49, 2.27, 8.52], [-1.5, 4.28, 8.48], [-7.66, 8.61, 8.55], [-5.61, 14.95, 8.64], [-8.19, 10.8, 8.88], [-10.52, 10.64, 8.84], [-5.42, 8.72, 8.89], [-1.33, 7.39, 10.25], [-5.62, 11.87, 10.3], [-8.14, 14.23, 10.28], [-0.47, 5.25, 10.38], [1.72, 5.67, 10.48], [-4.4, 9.99, 10.46], [2.05, 3.47, 10.55], [0.83, 7.83, 10.62], [-11.36, 9.42, 10.64], [-7.81, 12.02, 10.7], [3.9, 8.62, 12.01], [-4.77, 13.08, 12.09], [-2.32, 6.71, 12.1], [-8.43, 10.47, 12.24], [4.58, 6.47, 12.33], [1.53, 2.16, 12.33], [-0.73, 2.48, 12.42], [2.32, 6.24, 12.56], [1.72, 8.49, 12.57], [-6.95, 12.95, 12.65], [-4.38, 9.57, 13.96], [2.2, 3.51, 14.04], [-0.85, 5.11, 14.05], [-11.21, 9.49, 14.12], [-1.72, 7.27, 14.2], [-7.82, 11.59, 14.2], [0.47, 7.7, 14.28], [5.11, 7.37, 14.36], [-6.58, 9.72, 14.37], [1.33, 5.53, 14.44], [-6.83, 12.86, 15.75], [1.33, 2.3, 15.83], [-4.05, 10.74, 15.84], [2.58, 6.61, 15.98], [-7.63, 8.63, 16.07], [-1.53, 4.32, 16.07], [-8.68, 10.65, 16.16], [-2.05, 6.52, 16.3], [-7.43, 14.96, 16.31], [0.73, 4.4, 16.39], [-7.43, 11.73, 17.7], [0.47, 7.54, 17.77], [-11.21, 9.89, 17.78], [-6.58, 9.56, 17.86], [-4.38, 9.99, 17.94], [1.72, 5.67, 17.94], [5.11, 7.77, 18.02], [-5.25, 12.15, 18.09], [-8.3, 13.75, 18.1], [-1.72, 7.69, 18.18], [0.83, 4.33, 19.53], [-7.82, 8.77, 19.54], [-8.43, 11.02, 19.59], [-5.37, 14.79, 19.76], [1.53, 2.16, 19.77], [4.58, 6.47, 19.78], [2.33, 6.81, 19.91], [-3.78, 10.54, 20.09], [-1.33, 4.18, 20.01], [-10.01, 8.64, 20.18], [1.72, 5.29, 21.46], [5.25, 7.81, 21.56], [-6.94, 9.44, 21.53], [-8.17, 13.81, 21.58], [-7.81, 11.62, 21.67], [-1.72, 7.3, 21.72], [-5.59, 12.01, 21.82], [2.05, 3.07, 21.82], [-0.5, 5.42, 21.92], [-4.74, 9.85, 22.0], [-0.75, 8.55, 23.3], [4.38, 6.64, 23.25], [2.09, 6.45, 23.32], [-0.45, 2.33, 23.54], [-1.5, 4.31, 23.46], [-7.66, 8.65, 23.42], [-5.73, 14.72, 23.62], [-8.22, 10.84, 23.73], [-10.46, 10.66, 23.66], [-5.49, 8.69, 23.95], [-1.32, 13.75, 6.65], [-3.74, 7.99, 6.62], [2.09, 9.45, 6.6], [-5.23, 5.13, 6.69], [1.32, 11.55, 6.85], [-4.8, 15.88, 6.87], [-2.67, 3.27, 7.0], [-1.01, 11.7, 6.94], [-3.49, 14.14, 6.81], [4.25, 9.81, 7.03], [-9.91, 8.54, 8.23], [-4.77, 6.59, 8.23], [-7.12, 6.39, 8.36], [-3.54, 10.9, 8.52], [-4.55, 12.91, 8.48], [1.5, 8.61, 8.55], [-2.56, 6.32, 8.64], [0.96, 10.8, 8.88], [-1.37, 10.64, 8.84], [3.73, 8.72, 8.89], [-4.38, 16.02, 10.25], [-2.57, 3.24, 10.3], [-5.09, 5.6, 10.28], [-3.53, 13.88, 10.38], [-7.43, 5.67, 10.48], [-1.35, 1.36, 10.46], [-1.0, 12.1, 10.55], [-8.32, 7.83, 10.62], [-2.2, 9.42, 10.64], [-4.76, 3.39, 10.7], [-5.25, 8.62, 12.01], [-1.72, 4.45, 12.09], [-5.38, 15.34, 12.1], [0.73, 10.47, 12.24], [-4.58, 6.47, 12.33], [-1.53, 10.79, 12.33], [-3.78, 11.11, 12.42], [-6.83, 6.24, 12.56], [-7.43, 8.49, 12.57], [-3.9, 4.32, 12.65], [-1.33, 0.94, 13.96], [-0.85, 12.14, 14.04], [-3.9, 13.74, 14.05], [-2.05, 9.49, 14.12], [-4.77, 15.9, 14.2], [1.33, 11.59, 14.2], [-8.68, 7.7, 14.28], [-4.05, 7.37, 14.36], [2.58, 9.72, 14.37], [-1.72, 14.16, 14.44], [-3.78, 4.23, 15.75], [-1.72, 10.93, 15.83], [-1.0, 2.11, 15.84], [-6.58, 6.61, 15.98], [1.53, 8.63, 16.07], [-4.58, 12.95, 16.07], [0.47, 10.65, 16.16], [-5.11, 15.15, 16.3], [-4.38, 6.33, 16.31], [-2.32, 13.03, 16.39], [-4.38, 3.1, 17.7], [-8.68, 7.54, 17.77], [-2.05, 9.89, 17.78], [2.58, 9.56, 17.86], [-1.33, 1.36, 17.94], [-7.43, 5.67, 17.94], [-4.05, 7.77, 18.02], [-2.2, 3.52, 18.09], [-5.25, 5.12, 18.1], [-10.88, 7.69, 18.18], [-2.21, 12.95, 19.52], [1.34, 8.77, 19.54], [0.73, 11.02, 19.59], [-2.33, 6.17, 19.78], [-1.52, 10.79, 19.78], [-4.58, 6.48, 19.78], [-6.82, 6.81, 19.91], [-0.72, 1.93, 20.07], [-4.38, 12.8, 20.01], [-0.87, 8.63, 20.19], [-7.42, 5.28, 21.45], [-3.9, 7.81, 21.62], [2.22, 9.45, 21.51], [-5.11, 5.19, 21.59], [1.35, 11.62, 21.67], [-4.78, 15.91, 21.73], [-2.54, 3.39, 21.81], [-0.97, 11.7, 21.82], [-3.52, 14.02, 21.89], [-1.68, 1.22, 21.98], [-9.97, 8.58, 23.33], [-4.82, 6.66, 23.28], [-7.1, 6.47, 23.31], [-3.45, 10.94, 23.48], [-4.51, 12.94, 23.44], [1.58, 8.63, 23.42], [-2.76, 6.07, 23.87], [0.96, 10.8, 23.72], [-1.25, 10.62, 23.64], [3.73, 8.66, 23.8], [-6.62, 10.22, 34.36], [-6.62, 8.06, 31.47], [-6.57, 10.48, 28.77], [-6.31, 8.11, 26.42], [2.53, 3.75, 34.36], [-9.67, 10.22, 31.47], [2.55, 4.26, 28.74], [-9.71, 10.14, 27.12], [-6.62, 14.54, 34.36], [-6.62, 12.38, 31.47], [-6.91, 14.81, 27.94], [-7.43, 11.93, 25.53], [-9.67, 8.07, 34.36], [-3.57, 14.54, 31.47], [-9.27, 7.4, 28.59], [-7.54, 5.33, 25.3], [-0.52, 5.91, 34.36], [-0.52, 3.75, 31.47], [-0.59, 6.43, 28.63], [-0.43, 3.74, 26.95], [2.53, 8.07, 34.36], [2.53, 5.9, 31.47], [2.23, 8.4, 28.09], [1.78, 5.57, 25.41], [-0.52, 1.59, 34.36], [5.58, 8.06, 31.47], [-0.38, 1.06, 28.81], [-4.65, 15.98, 25.2], [-3.57, 8.07, 34.36], [-3.57, 5.9, 31.47], [-3.65, 8.19, 28.72], [-3.42, 5.77, 26.27], [-0.52, 10.22, 34.36], [-0.52, 8.06, 31.47], [-1.05, 10.45, 27.84], [-1.31, 7.44, 25.2], [-3.57, 3.75, 34.36], [2.53, 10.22, 31.47], [-3.29, 3.48, 28.83], [-1.32, 1.08, 25.4], [-3.57, 12.38, 34.36], [-3.57, 10.22, 31.47], [-3.99, 12.68, 27.63], [-4.17, 9.9, 25.39], [-6.62, 5.91, 34.36], [-0.52, 12.38, 31.47], [-6.29, 5.44, 28.59], [1.54, 11.46, 25.75]], "relaxed_positions_A": [[1.73, 5.12, 6.65], [5.41, 7.99, 6.62], [-7.06, 9.45, 6.6], [-8.28, 13.76, 6.69], [-7.83, 11.55, 6.85], [-1.75, 7.25, 6.87], [-5.72, 11.9, 7.0], [2.04, 3.06, 6.94], [-0.43, 5.51, 6.81], [-4.91, 9.81, 7.03], [-0.76, 8.54, 8.23], [4.39, 6.59, 8.23], [2.03, 6.39, 8.36], [-0.49, 2.27, 8.52], [-1.5, 4.28, 8.48], [-7.66, 8.61, 8.55], [-5.61, 14.95, 8.64], [-8.19, 10.8, 8.88], [-10.52, 10.64, 8.84], [-5.42, 8.72, 8.89], [-1.33, 7.39, 10.25], [-5.62, 11.87, 10.3], [-8.14, 14.23, 10.28], [-0.47, 5.25, 10.38], [1.72, 5.67, 10.48], [-4.4, 9.99, 10.46], [2.05, 3.47, 10.55], [0.83, 7.83, 10.62], [-11.36, 9.42, 10.64], [-7.81, 12.02, 10.7], [3.9, 8.62, 12.01], [-4.77, 13.08, 12.09], [-2.32, 6.71, 12.1], [-8.43, 10.47, 12.24], [4.58, 6.47, 12.33], [1.53, 2.16, 12.33], [-0.73, 2.48, 12.42], [2.32, 6.24, 12.56], [1.72, 8.49, 12.57], [-6.95, 12.95, 12.65], [-4.38, 9.57, 13.96], [2.2, 3.51, 14.04], [-0.85, 5.11, 14.05], [-11.21, 9.49, 14.12], [-1.72, 7.27, 14.2], [-7.82, 11.59, 14.2], [0.47, 7.7, 14.28], [5.11, 7.37, 14.36], [-6.58, 9.72, 14.37], [1.33, 5.53, 14.44], [-6.83, 12.86, 15.75], [1.33, 2.3, 15.83], [-4.05, 10.74, 15.84], [2.58, 6.61, 15.98], [-7.63, 8.63, 16.07], [-1.53, 4.32, 16.07], [-8.68, 10.65, 16.16], [-2.05, 6.52, 16.3], [-7.43, 14.96, 16.31], [0.73, 4.4, 16.39], [-7.43, 11.73, 17.7], [0.47, 7.54, 17.77], [-11.21, 9.89, 17.78], [-6.58, 9.56, 17.86], [-4.38, 9.99, 17.94], [1.72, 5.67, 17.94], [5.11, 7.77, 18.02], [-5.25, 12.15, 18.09], [-8.3, 13.75, 18.1], [-1.72, 7.69, 18.18], [0.84, 4.32, 19.49], [-7.84, 8.78, 19.56], [-8.43, 11.02, 19.56], [-5.37, 14.79, 19.73], [1.52, 2.16, 19.79], [4.58, 6.48, 19.79], [2.32, 6.8, 19.88], [-3.79, 10.54, 20.04], [-1.32, 4.18, 20.02], [-10.01, 8.64, 20.13], [1.74, 5.29, 21.45], [5.25, 7.81, 21.52], [-6.97, 9.45, 21.51], [-8.17, 13.82, 21.56], [-7.82, 11.62, 21.67], [-1.75, 7.27, 21.75], [-5.6, 12.01, 21.78], [2.06, 3.08, 21.8], [-0.49, 5.4, 21.86], [-4.76, 9.84, 21.98], [-0.76, 8.6, 23.24], [4.38, 6.66, 23.24], [2.08, 6.49, 23.27], [-0.44, 2.33, 23.44], [-1.49, 4.32, 23.44], [-7.65, 8.68, 23.45], [-5.7, 14.78, 23.52], [-8.21, 10.86, 23.69], [-10.45, 10.67, 23.67], [-5.45, 8.72, 23.87], [-1.32, 13.75, 6.65], [-3.74, 7.99, 6.62], [2.09, 9.45, 6.6], [-5.23, 5.13, 6.69], [1.32, 11.55, 6.85], [-4.8, 15.88, 6.87], [-2.67, 3.27, 7.0], [-1.01, 11.7, 6.94], [-3.49, 14.14, 6.81], [4.25, 9.81, 7.03], [-9.91, 8.54, 8.23], [-4.77, 6.59, 8.23], [-7.12, 6.39, 8.36], [-3.54, 10.9, 8.52], [-4.55, 12.91, 8.48], [1.5, 8.61, 8.55], [-2.56, 6.32, 8.64], [0.96, 10.8, 8.88], [-1.37, 10.64, 8.84], [3.73, 8.72, 8.89], [-4.38, 16.02, 10.25], [-2.57, 3.24, 10.3], [-5.09, 5.6, 10.28], [-3.53, 13.88, 10.38], [-7.43, 5.67, 10.48], [-1.35, 1.36, 10.46], [-1.0, 12.1, 10.55], [-8.32, 7.83, 10.62], [-2.2, 9.42, 10.64], [-4.76, 3.39, 10.7], [-5.25, 8.62, 12.01], [-1.72, 4.45, 12.09], [-5.38, 15.34, 12.1], [0.73, 10.47, 12.24], [-4.58, 6.47, 12.33], [-1.53, 10.79, 12.33], [-3.78, 11.11, 12.42], [-6.83, 6.24, 12.56], [-7.43, 8.49, 12.57], [-3.9, 4.32, 12.65], [-1.33, 0.94, 13.96], [-0.85, 12.14, 14.04], [-3.9, 13.74, 14.05], [-2.05, 9.49, 14.12], [-4.77, 15.9, 14.2], [1.33, 11.59, 14.2], [-8.68, 7.7, 14.28], [-4.05, 7.37, 14.36], [2.58, 9.72, 14.37], [-1.72, 14.16, 14.44], [-3.78, 4.23, 15.75], [-1.72, 10.93, 15.83], [-1.0, 2.11, 15.84], [-6.58, 6.61, 15.98], [1.53, 8.63, 16.07], [-4.58, 12.95, 16.07], [0.47, 10.65, 16.16], [-5.11, 15.15, 16.3], [-4.38, 6.33, 16.31], [-2.32, 13.03, 16.39], [-4.38, 3.1, 17.7], [-8.68, 7.54, 17.77], [-2.05, 9.89, 17.78], [2.58, 9.56, 17.86], [-1.33, 1.36, 17.94], [-7.43, 5.67, 17.94], [-4.05, 7.77, 18.02], [-2.2, 3.52, 18.09], [-5.25, 5.12, 18.1], [-10.88, 7.69, 18.18], [-2.21, 12.94, 19.48], [1.32, 8.77, 19.56], [0.72, 11.02, 19.56], [-2.33, 6.16, 19.74], [-1.53, 10.78, 19.8], [-4.58, 6.48, 19.8], [-6.83, 6.8, 19.88], [-0.72, 1.93, 20.03], [-4.37, 12.8, 20.02], [-0.87, 8.63, 20.15], [-7.41, 5.29, 21.44], [-3.93, 7.81, 21.56], [2.2, 9.46, 21.49], [-5.11, 5.2, 21.58], [1.35, 11.62, 21.67], [-4.78, 15.9, 21.73], [-2.54, 3.39, 21.77], [-0.97, 11.71, 21.8], [-3.52, 14.01, 21.84], [-1.68, 1.22, 21.96], [-9.96, 8.62, 23.25], [-4.82, 6.68, 23.28], [-7.11, 6.51, 23.25], [-3.45, 10.95, 23.39], [-4.52, 12.95, 23.41], [1.57, 8.66, 23.43], [-2.68, 6.17, 23.65], [0.97, 10.83, 23.68], [-1.26, 10.65, 23.64], [3.74, 8.69, 23.75], [-6.7, 10.21, 34.46], [-6.7, 8.05, 31.58], [-6.58, 10.51, 28.87], [-6.25, 8.14, 26.53], [2.46, 3.74, 34.46], [-9.75, 10.21, 31.58], [2.61, 4.29, 28.77], [-9.74, 10.01, 27.23], [-6.7, 14.53, 34.46], [-6.7, 12.37, 31.58], [-6.75, 14.77, 27.97], [-7.53, 11.87, 25.6], [-9.75, 8.06, 34.46], [-3.65, 14.52, 31.58], [-9.19, 7.3, 28.65], [-7.54, 5.42, 25.3], [-0.6, 5.9, 34.46], [-0.6, 3.74, 31.58], [-0.59, 6.43, 28.69], [-0.28, 3.72, 26.9], [2.46, 8.06, 34.46], [2.46, 5.89, 31.58], [2.35, 8.33, 28.18], [1.85, 5.75, 25.46], [-0.6, 1.58, 34.46], [5.51, 8.05, 31.58], [-0.43, 1.07, 28.88], [-4.65, 15.97, 25.18], [-3.65, 8.06, 34.46], [-3.65, 5.89, 31.58], [-3.7, 8.2, 28.8], [-3.38, 5.69, 26.32], [-0.6, 10.21, 34.46], [-0.6, 8.05, 31.58], [-0.92, 10.24, 28.14], [-1.34, 7.49, 25.17], [-3.65, 3.74, 34.46], [2.46, 10.21, 31.58], [-3.22, 3.45, 28.88], [-1.38, 1.11, 25.4], [-3.65, 12.37, 34.46], [-3.65, 10.21, 31.58], [-3.78, 12.5, 27.8], [-4.18, 9.96, 25.35], [-6.7, 5.9, 34.46], [-0.6, 12.37, 31.58], [-6.22, 5.37, 28.63], [1.41, 11.41, 25.78]], "largest_force_eV_per_A": 0.037}, "notes_on_the_results": {"warnings": ["The joined cell has rearranged, moving an atom of Na in Na by 2.4 Å, and another search could end elsewhere.", "In the joined cell, through much of the slab of Na, some distances between neighbours have changed by about 0.4 Å beyond any strain, so it may no longer have the structure that is named."]}, "run_times": ["structure search with the learned potential PET-MAD and D3 (248 atoms): 469 s on 16 vCPUs (AMD EPYC).", "r²SCAN+rVV10 potentials and edges of a bulk crystal in our DFT code (40 atoms): 9 s on 16 vCPUs (AMD EPYC).", "HSE06 band edges of a bulk crystal in our DFT code (40 atoms): 116 s on 60 vCPUs (AMD EPYC).", "r²SCAN+rVV10 relaxation of a slab in our DFT code, 4 runs (48 to 248 atoms): 32 to 1,557 s each on 16 vCPUs (AMD EPYC).", "r²SCAN+rVV10 single point of a slab in our DFT code (248 atoms): 569 s on 60 vCPUs (Intel Xeon).", "r²SCAN+rVV10 single point of a slab in our DFT code, 3 runs (48 to 200 atoms): 25 to 284 s each on 16 vCPUs (AMD EPYC).", "r²SCAN+rVV10 relaxation of a slab in our DFT code, 2 runs (248 atoms): 4,760 to 8,293 s each on 16 vCPUs (AMD EPYC).", "r²SCAN+rVV10 single point of a slab in our DFT code (248 atoms): 3,657 s on 60 vCPUs (Intel Xeon)."]}